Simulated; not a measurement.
{"reaction": "RuOF4 + SiH2I2 → RuOF3I + SiH2FI", "what": "Exchange of ligands in the gas: F on Ru changes places with I on the Si of SiH2I2.", "about": "One reaction of two uncharged molecules in the gas. The first is a precursor for atomic layer or chemical vapour deposition, a fragment of one or the product of its earlier exchanges, and the other a co-reactant, etchant, by-product or radical that it may meet. Such reactions run where doses overlap, and are only analogues of those on a surface. The reaction was listed by rule, so the same pair may react faster in another way, and its molecules may never have been made. Each is taken as a monomer, though some, such as BH3 and many of Al's, dimerise. Formulas show which atoms are joined, and no multiple bonds.", "method": {"program": "PySCF 2.15.1, in Gaussian basis sets with density fitting. Elements beyond Kr have scalar-relativistic core potentials, and lighter ones no relativity.", "search": "The learned potential OrbMol-v2 searched each molecule's shapes, conformers and spins. It sought the path from random guesses with the bonds half made, and by drawing the free molecules together, and followed each saddle down on both sides. Isomers of one complex are taken to interconvert freely.", "structures": "The lowest few forms of each molecule and the lowest path's saddles were relaxed in ωB97X-D3(BJ), in def2-TZVP with def2-SVP on C and H. So were that path's intermediates, and the reactants' complex and the deepest one where the potential binds them by over 34 kJ/mol, in one whole spin. That functional also gave the harmonic vibrations (by finite differences), the dipoles, the Mayer bond orders and the Hirshfeld charges, whose free atoms are spherical, spin-restricted Hartree–Fock ones.", "energies": "Single points on those structures in def2-TZVPD, with no counterpoise correction. ωB97M-V is the main method, and each molecule has the spin that is lowest in it. Open shells are unrestricted, and so is a singlet saddle, pair's complex or molecule with a partly filled d shell, where ωB97X-D3(BJ) finds that lower. Those states were tested for stability only in that functional, from which the others start. The d⁰ molecules of Cr, Ru and Os were tested too, unless a doubt says otherwise, but are taken as open shells only where all four functionals prefer that by 8 kJ/mol or more, since exact exchange favours it. Other singlet molecules are restricted and untested. r²SCAN has no exact exchange, and usually puts barriers too low. Spin–orbit coupling is left out, but for the levels of free O, OH and halogen atoms, which are from separate first-order PBE0 runs in our DFT code.", "CCSD(T)": "On restricted Hartree–Fock orbitals with a frozen core, in def2-TZVPP, plus MP2's change on going to def2-QZVPP. It isn't extrapolated to a complete basis. Transition metals' outer s and p shells, and the d shells of Ga to Br and In to I, are correlated in these valence bases with no counterpoise correction, which overbinds their saddles and complexes (by up to 26 kJ/mol, or 39%, in a few tests in MP2).", "thermal_terms": "Ideal gases at 1 bar, of rigid rotors with unscaled harmonic vibrations, each in one conformer. The entropy of modes under about 100 cm⁻¹ is damped by Grimme's formula. All the methods share these terms.", "rates": "Transition-state theory from the free reactants over each saddle, with Eckart's tunnelling. That is in series with their meeting, as hard spheres 5 Å across, and with the products' parting, by detailed balance with such a meeting (or for a single product, with its falling apart at kT/h). They're forward rates, in the limit of high pressure, with any complex in a steady state. An error of 10 kJ/mol changes one eightfold at 300 °C. The shared entropies' error can be tenfold too, and isn't in the spread."}, "known_errors": ["Against measurements on small molecules, ωB97M-V missed three of our five marks. Its reaction enthalpies are off by 7 kJ/mol on average (8%) in 27 cases with no transition metal, which passed, and by 20 (24%) in 14 with one, which missed. Its 16 rates of abstraction are off threefold on average, which passed. Its 12 other rates are off twentyfold, and their changes between like cases by 106%, which missed. The worst are its only two of transition metals: Ti(NMe2)4 with NH3 is ten million times too slow, for no known reason, and Fe(CO)4 with H2, which changes spin, 20,000 times too fast. Its 20 activation energies are off by 7 kJ/mol (42%), which missed. In that order CCSD(T), which lacks that Ti case, is off by 6%, 16%, elevenfold, eightfold and 21%. Four more cases have no calculated rate. Nearly all the rates are of silanes and germanes, and none is of Mo, W, Ru, Rh or Ir, nor of an exchange between centres, a silylation, an addition to an oxo or a transfer of O.", "In 47 random cases with a rate, most of them small, a separate search from other random starts gave one over ten times higher in 1 (2%), by 300,000 times, and over ten times lower in 2.", "DFT refines only the potential's lowest saddle for a stage, unless that fails. "], "molecules": {"RuOF4": {"spin": "singlet", "other_spins_over_it_kJ_mol": {"triplet": {"ωB97M-V": 39.7, "PW6B95-D3(BJ)": 29.9, "PBE0-D3(BJ)": 22.1, "r²SCAN-D4": 12.0}}, "reacting_bonds": ["Ru–F 1.83 Å, order 0.83"], "charges_e": ["Ru +1.00"], "dipole_D": 2.36, "symmetry_number": 4}, "SiH2I2": {"spin": "singlet", "reacting_bonds": ["Si–I 2.41 Å, order 1.18"], "charges_e": ["Si +0.24"], "dipole_D": 0.84, "symmetry_number": 2}, "RuOF3I": {"spin": "singlet", "reacting_bonds": ["Ru–I 2.52 Å, order 1.15"], "charges_e": ["Ru +0.83"], "dipole_D": 2.72, "symmetry_number": 1}, "SiH2FI": {"spin": "singlet", "reacting_bonds": ["Si–F 1.60 Å, order 1.11"], "charges_e": ["Si +0.39"], "dipole_D": 1.24, "symmetry_number": 1}}, "reaction_enthalpy_at_298_K_kJ_mol": {"ωB97M-V": -129.9, "PW6B95-D3(BJ)": -137.0, "PBE0-D3(BJ)": -125.6, "r²SCAN-D4": -124.1, "CCSD(T)": -145.4, "range": "21.3 kJ/mol, 16% of their mean size", "signs": "agree"}, "of_which_zero_point_kJ_mol": 0.3, "reaction_entropy_at_298_K_J_mol_K": 17.7, "ωB97M-V_reaction_free_energy_at_1_bar_kJ_mol": {"100 °C": -136.5, "200 °C": -138.4, "300 °C": -140.3, "400 °C": -142.2}, "paths": [{"whole_spin": "singlet", "tries": 240, "path": "The lowest found. A lower one may exist.", "stages": [{"saddle_between": "the reactants' complex and the products' complex, by descents in DFT", "imaginary_mode_cm-1": "136i", "enthalpy_over_the_free_reactants_at_298_K_kJ_mol": {"ωB97M-V": 22.7, "PW6B95-D3(BJ)": 13.6, "PBE0-D3(BJ)": 23.1, "r²SCAN-D4": 14.3, "CCSD(T)": 9.8, "range": "13.3 kJ/mol, 80% of their mean size", "signs": "agree"}, "of_which_zero_point_kJ_mol": 1.3, "entropy_at_298_K_J_mol_K": -174.5, "parting": ["Ru–F 1.97 Å, order 0.53", "Si–I 2.53 Å, order 0.85"], "forming": ["Ru–I 2.70 Å, order 0.75", "Si–F 2.21 Å, order 0.26"], "charge_on_the_first_reactants_atoms_e": -0.26, "structure_Å": "Ru 0.00 0.00 0.00; F -0.16 -1.85 0.20; F 1.55 -0.29 1.18; F 0.72 1.72 -0.06; F 1.11 -0.37 -1.40; O -1.49 0.33 -0.48; I 1.88 -2.57 3.29; Si 1.38 -0.23 3.39; H 0.94 -0.03 4.80; H 2.41 0.77 3.11; I -0.91 0.40 2.51"}]}], "rates": {"°C": [100, 200, 300, 400], "log10_rate_constant_cm3_per_molecule_and_s": {"ωB97M-V": [-18.8, -18.0, -17.4, -17.0], "PW6B95-D3(BJ)": [-17.5, -17.0, -16.6, -16.3], "PBE0-D3(BJ)": [-18.8, -18.0, -17.5, -17.0], "r²SCAN-D4": [-17.6, -17.0, -16.7, -16.4], "CCSD(T)": [-17.0, -16.5, -16.2, -16.0], "range": [1.8, 1.5, 1.3, 1.0]}, "ωB97M-V_log10_chance_per_collision": [-9.1, -8.3, -7.8, -7.4], "ωB97M-V_limited_at_300_°C_by": "a saddle", "ωB97M-V_tunnelling_factor_at_the_highest_saddle": [1.0, 1.0, 1.0, 1.0]}, "run_times": ["search over shapes, conformers and spins, with the learned potential OrbMol-v2, 4 runs (5 to 6 atoms): 8 to 29 s each on 4 vCPUs (AMD EPYC, Intel Xeon).", "ωB97X-D3(BJ) relaxations and vibrations, and single points in four functionals, in PySCF, 2 runs (6 atoms): 3,253 to 5,389 s each on 16 vCPUs (AMD EPYC, Intel Xeon).", "ωB97X-D3(BJ) relaxations and vibrations, and single points in four functionals, in PySCF, 2 runs (5 atoms): 83 to 118 s each on 4 vCPUs (AMD EPYC, Intel Xeon).", "search for a reaction's path, with the learned potential OrbMol-v2, 2 runs (11 atoms): 277 to 689 s each on 16 vCPUs (AMD EPYC, Intel Xeon).", "ωB97X-D3(BJ) saddle search and vibrations, and single points in four functionals, in PySCF (11 atoms): 5,130 s on 16 vCPUs (Intel Xeon).", "CCSD(T) in a triple-zeta basis, and MP2 in that and a quadruple-zeta one, in PySCF (11 atoms): 7,019 s on 32 vCPUs (Intel Xeon).", "CCSD(T) in a triple-zeta basis, and MP2 in that and a quadruple-zeta one, in PySCF, 2 runs (5 to 6 atoms): 122 to 455 s each on 8 vCPUs (AMD EPYC, Intel Xeon).", "CCSD(T) in a triple-zeta basis, and MP2 in that and a quadruple-zeta one, in PySCF (6 atoms): 1,046 s on 16 vCPUs (Intel Xeon).", "CCSD(T) in a triple-zeta basis, and MP2 in that and a quadruple-zeta one, in PySCF (5 atoms): 98 s on 4 vCPUs (AMD EPYC)."]}